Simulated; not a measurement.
{"property": "nucleation of a metal on a surface: a small cluster, flat against heaped", "metal": "Rh", "atoms": 2, "substrate": "bare IrO₂(110)", "series": ["Rh clusters on bare IrO₂(110), by the number of atoms", "Clusters of 2 atoms on bare IrO₂(110), by the metal", "Clusters of 2 Rh atoms, by the substrate"], "slab": "The slab was cut from the bulk crystal, with 3 trilayers. The lowest is held at the bulk's places. Its cell has 108 atoms. This thin slab shears by about 0.2 Å across its rows, which a thick one may not.", "method": "Plane-wave PAW DFT, with a dipole correction, a 3×3 k-mesh and 0.15 eV of Gaussian smearing, from which the energies are extrapolated to none. r²SCAN+rVV10 (cutoff 570 eV) chose the structures. RPBE (510 eV) and PBEsol (510 eV) relaxed those again wherever they give a value, with no wider search. All are on r²SCAN+rVV10's lattice. In the DFT code each final energy had a search for lower electronic states with collinear spins, which doesn't try every magnetic order. There is no spin–orbit, zero-point or thermal term, and no vibrations were calculated. The free atom is in each method's lowest state, which needn't be the real atom's.", "search": "The learned potentials PET-MAD-S v1.6.0 and PET-OMat-S v1.0.0 (with D3) and a third one relaxed 350 random, grown and altered starts, and any that split or came within 4.3 Å of its periodic image was dropped. r²SCAN+rVV10 at 450 eV on a 2×2 k-mesh shifted off Γ began to relax 9 of their low structures, and went on with 2, of which 2 had the full settings. A potential also chose some of the relaxations' steps, but every structure here ends on DFT's own forces (at most 0.06 eV/Å, or 0.08 in the other relaxed methods).", "definitions": "A cluster is heaped if an atom sits on top of others, or stands over 1.2 Å above one and clearly further from the slab, so an upright one counts. Any other is called flat, and can be tilted, puckered or even three-dimensional. Either may be a saddle. One under which a bond of the slab has parted counts apart, as reacted. Reactions, alloying and defects weren't searched for. But for their difference, the energies are of the lower of flat and heaped, and a positive binding is a gain.", "known_errors": "This method missed our own marks against measurements. In r²SCAN+rVV10, dimers' binding on metals had a median error of 47% (0.09 eV; always guessing the measured median gives 34%), too strong in 6 of 14, with the right sign in 10 of 11 changes over 0.1 eV. Lone atoms' binding, nearly all on metals, had a median error of 26% (0.53 eV; always guessing the measured median gives 15%), too strong in 21 of 26, with the right sign in 48 of 62 changes over 0.1 eV. Whether the flat cluster of six is the lower gave the observed wetting in 50 of 59 pairs, and wrongly said 'wets' in 9 and 'does not wet' in 0, while guessing that metals alone are wetted gets 50. No nitride, silica or passivated face was among these. A search of twice the effort from another seed, on 25 random pairs of this sort, ended over 0.1 eV lower for 8 of 129 structures and as much higher for 1 (by at most 1.2 eV, or 11% of that one's binding against free atoms). It found 6 forms that the first hadn't, and missed 3. With a denser mesh (and a metal one layer thicker) or a wider sheet, the binding per atom of 12 clusters of four against free atoms moved by at most 0.09 eV (2%). Heaped less flat moved by at most 0.11 eV (10% of its mean size), but for one case whose new search missed the lowest heap, by 2.0 eV.", "doubts": ["Some of these results are doubtful; see the notes after them."], "energies_eV": {"heaped less flat, for the whole cluster (positive if flat is lower)": {"r²SCAN+rVV10": 3.63, "RPBE": 2.92, "PBEsol": 3.61}, "binding per atom, against lone adatoms": {"r²SCAN+rVV10": 0.5, "RPBE": 0.55, "PBEsol": 0.73}, "binding of the last atom, against a lone adatom": {"r²SCAN+rVV10": 1.0, "RPBE": 1.1, "PBEsol": 1.46}, "energy per atom over the bulk metal": {"r²SCAN+rVV10": 1.33, "RPBE": 1.27, "PBEsol": 1.66}, "binding per atom, against free atoms": {"r²SCAN+rVV10": 4.46, "RPBE": 3.71, "PBEsol": 5.01}}, "agreement_on_the_sign": {"heaped less flat, for the whole cluster (positive if flat is lower)": "all 3 methods agree", "binding per atom, against lone adatoms": "all 3 methods agree"}, "structures_in_r²SCAN+rVV10": {"surface_cell_ang": [[11.4, 0.0], [-4.37, 10.52]], "flat": {"shape": "a line", "raised_atoms": 0, "distances_between_neighbours_ang": [2.5], "each_atom's_nearest_in_the_slab_ang": ["O 1.95", "O 1.95"], "heights_over_the_clean_slab's_highest_atom_but_H_ang": [0.94, 0.94], "largest_move_of_a_slab_atom_but_H_ang": 0.63, "bader_charge_e": 0.86, "atoms'_Hirshfeld_moments_muB": [0.3, 0.3], "moment_of_the_cell_muB": 1.2, "work_function_eV": 5.13, "binding_within_the_cluster_lifted_off_and_frozen_eV": 2.16, "binding_of_that_frozen_cluster_to_the_slab_eV": 6.75, "distance_to_its_periodic_image_ang": 9.4, "atoms_from_its_middle_ang": ["Rh -1.04 0.69 0.00", "Rh 1.04 -0.69 0.00"], "nearest_slab_atoms_ang": ["O -0.32 2.28 -0.86", "O 2.23 0.59 -0.86", "Ir -1.97 -0.14 -2.13", "Ir 0.63 -1.87 -2.13", "O -0.01 -0.02 -2.52", "O 2.63 -1.80 -2.19", "O -2.67 1.74 -2.19", "Ir 1.07 1.60 -2.17", "O -1.35 -2.02 -2.02"]}, "heaped": {"shape": "a line", "raised_atoms": 1, "distances_between_neighbours_ang": [2.24], "each_atom's_nearest_in_the_slab_ang": ["O 3.82", "O 2.02, O 2.02"], "heights_over_the_clean_slab's_highest_atom_but_H_ang": [3.57, 1.33], "largest_move_of_a_slab_atom_but_H_ang": 0.08, "bader_charge_e": 0.76, "atoms'_Hirshfeld_moments_muB": [2.2, 1.3], "moment_of_the_cell_muB": 3.8, "work_function_eV": 4.71, "binding_within_the_cluster_lifted_off_and_frozen_eV": 2.47, "binding_of_that_frozen_cluster_to_the_slab_eV": 2.81, "distance_to_its_periodic_image_ang": 11.4, "atoms_from_its_middle_ang": ["Rh 0.01 0.04 1.12", "Rh -0.01 -0.04 -1.12"], "nearest_slab_atoms_ang": ["O -1.35 0.80 -2.37", "O 1.29 -0.96 -2.37", "Ir -0.04 -0.09 -3.63", "O 1.05 1.55 -3.60", "O -1.14 -1.74 -3.50"]}}, "lone_adatom": {"binding_against_the_free_atom_eV": {"r²SCAN+rVV10": 3.96, "RPBE": 3.16, "PBEsol": 4.28}, "in_r²SCAN+rVV10": {"each_atom's_nearest_in_the_slab_ang": ["O 1.96"], "heights_over_the_clean_slab's_highest_atom_but_H_ang": [0.98], "largest_move_of_a_slab_atom_but_H_ang": 0.18, "bader_charge_e": 0.58, "atoms'_Hirshfeld_moments_muB": [1.3], "moment_of_the_cell_muB": 0.9, "work_function_eV": 5.31}}, "free_atom's_unpaired_electrons": {"r²SCAN+rVV10": 3.0, "RPBE": 3.0, "PBEsol": 3.0}, "bulk_metal_cohesive_energy_eV": {"r²SCAN+rVV10": 5.79, "RPBE": 4.99, "PBEsol": 6.67}, "clean_slab_in_r²SCAN+rVV10": {"work_function_eV": 6.09}, "notes_on_the_results": {"doubts": ["Under the flat cluster, a slab atom over 4.5 Å away moved by 0.5 Å, so its energy may include a change of the surface itself."]}, "run_times": ["relaxations with a learned potential, and not DFT, 5 runs (109 to 110 atoms): 1 to 17 s each on one shared H100.", "search for a cluster's structures on the learned potential PET-MAD-S v1.6.0, 2 runs (109 to 110 atoms): 376 to 721 s each on 8 vCPUs (AMD EPYC).", "search for a cluster's structures on the learned potential PET-OMat-S v1.0.0, 2 runs (109 to 110 atoms): 254 to 595 s each on 8 vCPUs (AMD EPYC).", "r²SCAN+rVV10 points of a first look at a cluster, in the DFT code, 11 runs (109 to 110 atoms): 135 to 598 s each on 16 vCPUs (AMD EPYC, AMD EPYC 9755, Intel Xeon, Intel Xeon 6975P-C, Intel Xeon Platinum 8488C).", "r²SCAN+rVV10 points of a first look at a cluster (first steps chosen on PET-MAD-S v1.6.0, corrected to them), in the DFT code, 3 runs (109 to 110 atoms): 173 to 246 s each on 16 vCPUs (AMD EPYC, Intel Xeon).", "r²SCAN+rVV10 points of a first look at a cluster (first steps chosen on PET-OMat-S v1.0.0, corrected to them), in the DFT code, 3 runs (109 to 110 atoms): 211 to 264 s each on 16 vCPUs (AMD EPYC, Intel Xeon 6975P-C).", "r²SCAN+rVV10 points that relax a cluster (first steps chosen on PET-OMat-S v1.0.0, corrected to them), in the DFT code, 2 runs (109 to 110 atoms): 312 to 368 s each on 16 vCPUs (Intel Xeon, Intel Xeon 6975P-C).", "r²SCAN+rVV10 points that relax a cluster, in the DFT code, 2 runs (109 to 110 atoms): 253 to 1,338 s each on 16 vCPUs (AMD EPYC, Intel Xeon 6975P-C).", "r²SCAN+rVV10 points that relax a cluster, with the search for lower states (first steps chosen on PET-OMat-S v1.0.0, corrected to them), in the DFT code (110 atoms): 2,679 s on 32 vCPUs (AMD EPYC).", "r²SCAN+rVV10 points that relax a cluster, with the search for lower states, in the DFT code, 2 runs (109 to 110 atoms): 2,140 to 3,671 s each on 32 vCPUs (Intel Xeon).", "RPBE points that relax a cluster, with the search for lower states (first steps chosen on PET-OMat-S v1.0.0, corrected to them), in the DFT code (110 atoms): 879 s on 32 vCPUs (AMD EPYC 9755).", "PBEsol points that relax a cluster, with the search for lower states (first steps chosen on PET-OMat-S v1.0.0, corrected to them), in the DFT code (110 atoms): 387 s on 32 vCPUs (AMD EPYC).", "r²SCAN+rVV10 single points of a cluster lifted off its slab, with the search for lower states, in the DFT code, 2 runs (2 atoms): 174 to 296 s each on 8 vCPUs (AMD EPYC 9755).", "RPBE points that relax a cluster, with the search for lower states, in the DFT code, 2 runs (109 to 110 atoms): 357 to 440 s each on 32 vCPUs (AMD EPYC, Intel Xeon).", "PBEsol points that relax a cluster, with the search for lower states, in the DFT code, 2 runs (109 to 110 atoms): 457 to 801 s each on 32 vCPUs (AMD EPYC, Intel Xeon).", "r²SCAN+rVV10 relaxation of a clean slab (108 atoms): 4,514 s on 16 vCPUs (AMD EPYC 9755).", "test of whether clusters break a slab's bonds, on the learned potential PET-MAD-S v1.6.0 (112 atoms): 358 s on 4 vCPUs (AMD EPYC).", "test of whether clusters break a slab's bonds, on the learned potential PET-OMat-S v1.0.0 (112 atoms): 282 s on 4 vCPUs (AMD EPYC).", "drawing of a cluster's random starts, 14 runs (109 to 114 atoms): 3 to 5 s each on 4 vCPUs (AMD EPYC, Intel Xeon).", "r²SCAN+rVV10 points that relax a cluster (first steps chosen on PET-MAD-S v1.6.0, corrected to them), in the DFT code (109 atoms): 390 s on 16 vCPUs (Intel Xeon).", "RPBE relaxation of a clean slab, 2 runs (108 atoms): 358 to 567 s each on 16 vCPUs (AMD EPYC, Intel Xeon).", "PBEsol relaxation of a clean slab, 2 runs (108 atoms): 120 to 948 s each on 16 vCPUs (Intel Xeon, Intel Xeon 6975P-C).", "r²SCAN+rVV10 single point of a clean slab, with the search for lower states, in the DFT code (108 atoms): 3,350 s on 16 vCPUs (Intel Xeon).", "r²SCAN+rVV10 states of a free atom in the DFT code (1 atoms): 56 s on 8 vCPUs (AMD EPYC).", "r²SCAN+rVV10 relaxation of a bulk metal in the DFT code (1 atoms): 12 s on 8 vCPUs (AMD EPYC).", "RPBE single point of a clean slab, with the search for lower states, in the DFT code (108 atoms): 561 s on 16 vCPUs (AMD EPYC).", "RPBE states of a free atom in the DFT code (1 atoms): 24 s on 8 vCPUs (AMD EPYC).", "RPBE relaxation of a bulk metal in the DFT code (1 atoms): 8 s on 8 vCPUs (AMD EPYC).", "PBEsol single point of a clean slab, with the search for lower states, in the DFT code (108 atoms): 1,038 s on 16 vCPUs (Intel Xeon Platinum 8488C).", "PBEsol states of a free atom in the DFT code (1 atoms): 18 s on 8 vCPUs (AMD EPYC).", "PBEsol relaxation of a bulk metal in the DFT code (1 atoms): 8 s on 8 vCPUs (AMD EPYC)."]}